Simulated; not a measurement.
{"formula": "CaPdGa3", "space_group": "Cmcm", "property": "plasma frequency and Fermi velocity", "method": {"name": "r²SCAN", "program": "The DFT code and BoltzTraP2 26.3.1", "known_error": "In our tests on 28 metals, its plasma frequencies missed the measured ones by 13% in the median and were mostly too high, most of all in the magnets Fe and FeSn, at 1.7 and 2.6 times the measured."}, "notes": ["BoltzTraP2 interpolated the bands from 1269 irreducible k-points. The sums over the Fermi surface are at 300 K, without spin–orbit coupling. The plasma frequency is Drude's, unscreened. All electrons are taken to have one mean free path λ, which isn't calculated. Correlations that make electrons heavier are left out."], "caution": "The crystal's structure or ground state is in some doubt; see the notes after the results.", "structure": {"cell": {"a": 6.379, "b": 10.257, "c": 5.804}, "sites": [["Ca", "4c", 0, 0.2321, 0.25], ["Pd", "4c", 0, 0.9056, 0.25], ["Ga", "4c", 0, 0.6665, 0.25], ["Ga", "8e", 0.2865, 0, 0]], "relaxed_in": "r²SCAN", "starting_structure": "a guess, made by putting other elements into another crystal's structure, and relaxing or resizing it with learned potentials"}, "values": {"plasma_frequency_eV": 4.16, "rms_fermi_velocity_1e5_m_per_s": 7.06, "resistivity_times_mean_free_path_1e-16_ohm_m2": 21.3, "lowest_plasma_frequency_eV": 3.86, "highest_plasma_frequency_eV": 4.47, "resistivity_times_mean_free_path_along_best_axis_1e-16_ohm_m2": 19.5, "resistivity_times_mean_free_path_along_worst_axis_1e-16_ohm_m2": 25.0}, "ground_state": {"method": "r²SCAN", "program": "dft", "energy_above_hull_meV_per_atom": 0, "magnetic_order": "none"}, "notes_on_the_results": {"notes": ["The plasma frequency is 4.47 eV along c, 4.13 along a and 3.86 along b, with a root mean square of 4.16. On their own k-mesh, these sums have 0.25 states per eV and atom at the Fermi level.", "The resistivity times λ is 19.5 × 10⁻¹⁶ Ω m² along c, 20.1 along a and 25.0 along b, with a harmonic mean of 21.3.", "The remaining notes are on the crystal's structure and ground state.", "Learned potentials relaxed some other structures of this formula and put them higher, and DFT didn't calculate them, so one may still be lower."]}, "run_times": {"this_property": ["r²SCAN single point with band energies, 7 runs (10 atoms, 240 k-points): from 9 s (bands at 80 k-points) to 32 s (bands at 1,269 k-points) on 16 vCPUs (AMD EPYC), summing to 2.2 min.", "BoltzTraP2, band interpolation and Boltzmann transport, 4 runs (10 atoms): from 7 s (5 bands, 195 irreducible k-points) to 13 s (6 bands, 1,269 irreducible k-points) on 4 vCPUs (AMD EPYC), summing to 36 s.", "Together these used 37 vCPU-minutes."]}}